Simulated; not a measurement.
{"material": "P6/mmm BaAg₅(10-10) on R-3m GeSb₂Te₄(0001)", "family": "metals on semiconductors and insulators", "design": {"substrate": "GeSb2Te4", "film": "BaAg5", "fit": 1}, "method": "One abrupt interface between two stoichiometric slabs in vacuum, at 0 K, with the film strained to the substrate. Indices are on the axes of each space group's standard setting. Each crystal was relaxed beforehand in r²SCAN+rVV10 in VASP. The learned potential PET-MAD ranked its faces and endings, and with D3 chose the arrangement, and but for magnetic metals and some other magnets set the film's thinning and inner displacements and each slab's far face, which DFT holds as they are. r²SCAN+rVV10 in our DFT code (PAW, 480 eV, dipole correction) relaxed up to 6 Å on each side of the interface, and the same atoms of each slab alone, for up to three pairs of endings. The values are those of the pair with the highest work of separation less the cost of its two cuts, which is the potential's less what the bare slabs gain in DFT. Band edges are those of the unstrained bulk crystals in HSE06, plus any spin–orbit shift, lined up by the atoms' potentials in each slab's middle, and followed to the interface along any field there. The spin–orbit shifts of GeSb₂Te₄ are HSE06's own, on that build. They're how far the whole zone's edges move, against the mean potential, when the coupling is turned on.", "check_against_measurements": {"summary": "The barriers were compared with published measurements on 249 pairs, whatever face was measured and with a pair's two barriers related by its measured gap, and were 0.45 eV off for electrons and 0.53 for holes (root mean square), with the largest misses on wide gaps. Their differences between two substrates under one metal beat predicting none, though for electrons only narrowly without the gaps of over 5 eV, but those between two metals on one substrate didn't: they were 0.44 eV off against 0.38, though 70% of those measured at 0.2 eV or more had the right sign. The works were compared with those of 62 pairs, mostly from liquid drops on ceramics or glass and then raised by 28% (the median by which the solid metals' calculated surface energies exceed their liquids' measured surface tensions), and were 0.76 J/m² too high on average, most of all on nitrides, SiC and diamond, and their differences were worse than predicting none (1.04 against 0.54 J/m²). The dipole is unchecked. Where two metals' barriers were calculated to differ by 0.65 eV or more, the measured difference was typically a third of that, so a ranking of metals is the calculation's, and may not hold in real contacts. The 25 electron barriers that were calculated at 0.6 eV or less, with 1.5 eV or more for holes, were 0.5 eV too low on average. About a fifth of the library was added after this comparison: most of its magnets, ordered alloys and semimetals, every crystal of over 24 atoms, and those with Pr, Nd or a noble gas. Eleven electron barriers with those metals, seven of them Cr's, were then 0.77 eV off, or 0.43 without Cr on BN, which was 2.2 eV too low. Three more were stopped unfinished.", "properties": {"electron barrier": {"bar": "missed, with an error in a change of substrate of 0.63 eV, against a bar of 0.40 and 1.31 for predicting no change", "least_change_taken_as_resolved": "0.65 eV"}, "hole barrier": {"bar": "missed, with an error in a change of substrate of 0.80 eV, against a bar of 0.40 and 1.71 for predicting no change", "least_change_taken_as_resolved": "0.8 eV"}}, "failed": {"a barrier's change between two metals on one substrate": "an error of 0.44 eV, against a bar of 0.40 and 0.38 for predicting no change", "work of separation": "an error in a change of 1.04 J/m², against a bar of 0.45 and 0.54 for predicting no change"}}, "known_limit": "Against measurements of liquid metals on crystals with a gap, this method's works of separation did worse than predicting no change. They are those of ideal, clean faces, and can be many times the measured ones, above all on diamond, SiC and nitrides. Our DFT code often warns that a k-mesh, which is shifted off Γ, lacks the crystal's symmetry. For 107 bulk crystals with that warning, the HSE06 gaps were within 0.1 eV of VASP's. Its effect on the slabs is untested.", "warnings": ["GeSb₂Te₄ is a small ordered cell, which stands for a crystal whose mixed atoms are usually disordered. Its gap and band edges may differ from a random one's by a few tenths of an eV.", "Nothing tests how far the two crystals would react in time, or whether this interface could be grown. Other faces, endings or oxygen contents can give very different values."], "caution": "Some of these results are doubtful; see the notes after them.", "substrate": {"formula": "GeSb2Te4", "space_group": "R-3m", "lattice_lengths_A": [4.26, 4.26, 41.25], "face": "(0001)", "cells_in_the_ending": 1, "outer_planes_before_relaxing": "Te, Sb at 1.7 Å", "on_the_relaxed_bare_face": "each element's outermost atom lies at a depth of 0.0 Å for Te, 1.7 Å for Sb and 5.4 Å for Ge", "hse06_gap_eV": 0.12, "r2scan_rvv10_gap_without_spin_orbit_coupling_eV": 0.31, "spin_orbit_coupling_included": true, "bare_ionisation_energy_eV": 4.57, "bare_electron_affinity_eV": 4.45}, "film": {"formula": "BaAg5", "space_group": "P6/mmm", "lattice_lengths_A": [5.825, 5.825, 4.541], "face": "(10-10)", "cells_in_the_ending": 1, "outer_planes_before_relaxing": "BaAg, Ag at 1.7 Å, Ag₂ at 2.5 Å", "on_the_relaxed_bare_face": "each element's outermost atom lies at a depth of 0.0 Å for Ba and 0.2 Å for Ag", "note": "The lattice lengths are the unstrained crystal's, and the bare levels the strained film's.", "bare_work_function_eV": 2.79}, "fit": "4 cells of BaAg₅(10-10) on 7 of GeSb₂Te₄(0001), with [1-21-3] along [10-10], in 110.0 Å² and 170 atoms; the film is strained by +4.1% and −0.1% in the plane and −1.9% along its normal", "values": {"electron_barrier_eV": null, "hole_barrier_eV": null, "work_of_separation_J_per_m2": 1.09, "shortest_distance_across_A": 2.72, "interface_dipole_eV": null}, "standard_errors": {"electron_barrier_eV": null, "hole_barrier_eV": null, "interface_dipole_eV": null}, "definitions": {"electron_barrier_eV": "The substrate's conduction edge less the Fermi level.", "hole_barrier_eV": "The Fermi level less the substrate's valence edge.", "work_of_separation_J_per_m2": "The energy to part the interface into two relaxed slabs, with the film still strained.", "shortest_distance_across_A": "The shortest distance between an atom of the substrate and one of the film.", "interface_dipole_eV": "How far joining raises the film's levels against the substrate's, from where a common vacuum level puts them.", "standard_errors": "Rough allowances for tied endings, a field in a slab, charge in r²SCAN's bands or a semimetal's gap on the k-mesh. They aren't statistical, and leave out the method's own error."}, "search": ["the learned potential PET-MAD, with D3's dispersion, relaxed 32 placings of 2 pairs of endings, and has a work of separation of 1.16 J/m² for this one", "GeSb₂Te₄ ends, before relaxing and in one cell of its face, in Te, Sb at 1.7 Å", "BaAg₅ ends, before relaxing and in one cell of its face, in BaAg, Ag at 1.7 Å, Ag₂ at 2.5 Å"], "other_endings": null, "bonding": "shortest distance across 2.72 Å (Ag–Te, the film's atom first); contacts within 1.17 times their covalent radii and 0.7 Å of both atoms' shortest: Ag–Te 5.5 per nm² at 2.72–3.24 Å, Ba–Te 6.4 per nm² at 3.34–3.71 Å", "structure": {"cell_A": [[0.0, 7.378, 0.0], [-14.909, -3.689, 0.0], [0.0, 0.0, 53.76]], "symbols": "Te Sb Te Ge Te Sb Te Te Sb Te Ge Te Sb Te Te Sb Te Ge Te Sb Te Te Sb Te Ge Te Sb Te Te Sb Te Ge Te Sb Te Te Sb Te Ge Te Sb Te Te Sb Te Ge Te Sb Te Te Sb Te Ge Te Sb Te Te Sb Te Ge Te Sb Te Te Sb Te Ge Te Sb Te Te Sb Te Ge Te Sb Te Te Sb Te Ge Te Sb Te Te Sb Te Ge Te Sb Te Te Sb Te Ge Te Sb Te Ag Ag Ag Ag Ba Ag Ag Ag Ag Ag Ba Ag Ag Ag Ag Ag Ba Ag Ag Ag Ag Ag Ba Ag Ag Ag Ag Ag Ba Ag Ag Ag Ag Ag Ba Ag Ag Ag Ag Ag Ba Ag Ag Ag Ag Ag Ba Ag Ag Ag Ag Ag Ba Ag Ag Ag Ag Ag Ba Ag Ag Ag Ag Ag Ba Ag Ag Ag Ag Ag Ba Ag", "substrate_atoms": 98, "positions_from_the_learned_potential_A": [[-12.78, 2.46, 6.72], [-10.64, 1.23, 8.42], [-12.78, 0.0, 10.43], [-12.78, 2.46, 12.09], [-10.65, 1.23, 13.78], [-10.65, 3.69, 15.79], [-12.78, 2.46, 17.49], [-10.65, 1.23, 20.44], [-12.78, 0.0, 22.14], [-12.78, 2.46, 24.15], [-10.65, 1.23, 25.84], [-10.61, 3.73, 27.59], [-12.86, 2.42, 29.49], [-10.73, 1.17, 31.56], [-8.52, 2.46, 6.72], [-6.38, 1.23, 8.42], [-8.52, 0.0, 10.43], [-8.52, 2.46, 12.09], [-6.39, 1.23, 13.78], [-6.39, 3.69, 15.79], [-8.52, 2.46, 17.49], [-6.39, 1.23, 20.44], [-8.52, 0.0, 22.14], [-8.52, 2.46, 24.15], [-6.39, 1.23, 25.84], [-6.52, 3.77, 27.59], [-8.46, 2.49, 29.54], [-6.18, 1.36, 31.24], [-10.65, -1.23, 6.72], [-8.51, 4.92, 8.42], [-10.65, 3.69, 10.43], [-10.65, -1.23, 12.09], [-8.52, 4.92, 13.78], [-8.52, -0.0, 15.79], [-10.65, -1.23, 17.49], [-8.52, 4.92, 20.44], [-10.65, 3.69, 22.14], [-10.65, -1.23, 24.15], [-8.52, 4.92, 25.84], [-8.53, 0.07, 27.66], [-10.87, -1.26, 29.52], [-8.43, 4.9, 31.58], [-4.26, 2.46, 6.72], [-2.12, 1.23, 8.42], [-4.26, 0.0, 10.43], [-4.26, 2.46, 12.09], [-2.13, 1.23, 13.78], [-2.13, 3.69, 15.79], [-4.26, 2.46, 17.49], [-2.13, 1.23, 20.44], [-4.26, 0.0, 22.14], [-4.26, 2.46, 24.15], [-2.13, 1.23, 25.84], [-2.16, 3.64, 27.37], [-4.03, 2.55, 29.38], [-2.06, 0.95, 32.81], [-6.39, -1.23, 6.72], [-4.25, 4.92, 8.42], [-6.39, 3.69, 10.43], [-6.39, -1.23, 12.09], [-4.26, 4.92, 13.78], [-4.26, -0.0, 15.79], [-6.39, -1.23, 17.49], [-4.26, 4.92, 20.44], [-6.39, 3.69, 22.14], [-6.39, -1.23, 24.15], [-4.26, 4.92, 25.84], [-4.35, 0.01, 27.55], [-6.34, -1.17, 29.52], [-4.11, 5.13, 31.25], [-14.91, -1.23, 6.72], [-12.77, -2.46, 8.42], [-14.91, -3.69, 10.43], [-14.91, -1.23, 12.09], [-12.78, -2.46, 13.78], [-12.78, -0.0, 15.79], [-14.91, -1.23, 17.49], [-12.78, -2.46, 20.44], [-14.91, -3.69, 22.14], [-14.91, -1.23, 24.15], [-12.78, -2.46, 25.84], [-12.71, -0.05, 27.53], [-1.4, 1.59, 30.14], [-13.08, -2.48, 31.09], [-2.13, 6.15, 6.72], [-14.9, 1.23, 8.42], [-2.13, 3.69, 10.43], [-2.13, 6.15, 12.09], [-0.0, 4.92, 13.78], [-0.0, 7.38, 15.79], [-2.13, 6.15, 17.49], [-0.0, 4.92, 20.44], [-2.13, 3.69, 22.14], [-2.13, 6.15, 24.15], [-0.0, 4.92, 25.84], [-14.83, 3.61, 27.46], [-2.02, 6.22, 29.39], [-0.07, 4.69, 30.87], [-0.25, 5.87, 47.04], [-3.0, 5.61, 46.31], [-4.95, 0.61, 46.31], [-2.11, 0.8, 45.72], [-0.24, 5.87, 43.9], [-3.97, -0.58, 43.93], [-2.11, 0.8, 42.31], [-4.91, 0.58, 41.47], [-3.04, 5.65, 41.47], [-3.97, 3.11, 40.62], [-2.1, 0.81, 38.99], [-2.11, 4.5, 38.99], [-0.28, 5.9, 37.35], [-3.05, 5.61, 36.49], [-4.93, 0.59, 36.48], [-2.14, 0.82, 35.83], [-14.9, 2.22, 33.96], [-4.08, -0.7, 34.04], [-3.97, 3.11, 47.04], [-6.73, 2.84, 46.31], [-8.68, 5.22, 46.31], [-5.84, 5.41, 45.72], [-3.97, 3.11, 43.9], [-7.7, 4.03, 43.93], [-5.84, 5.41, 42.31], [-8.63, 5.19, 41.47], [-6.77, 2.88, 41.47], [-7.7, 0.34, 40.62], [-5.83, 5.42, 38.99], [-5.84, 1.73, 38.99], [-3.96, 3.09, 37.31], [-6.76, 2.87, 36.51], [-8.64, 5.19, 36.57], [-5.92, 5.48, 35.75], [-4.36, 3.09, 33.88], [-7.76, 4.02, 34.14], [-7.7, 0.34, 47.04], [-10.45, 0.08, 46.31], [-12.4, 2.45, 46.31], [-9.56, 2.65, 45.72], [-7.7, 0.34, 43.9], [-11.43, 1.26, 43.93], [-9.56, 2.65, 42.31], [-12.36, 2.42, 41.47], [-10.5, 0.12, 41.47], [-11.43, -2.43, 40.62], [-9.56, 2.65, 38.99], [-9.57, -1.04, 38.99], [-7.69, 0.35, 37.29], [-10.46, 0.09, 36.56], [-12.37, 2.43, 36.54], [-9.55, 2.64, 35.82], [-7.96, 0.26, 33.78], [-11.4, 1.27, 34.19], [-11.43, -2.43, 47.04], [-14.18, -2.69, 46.31], [-1.22, 3.37, 46.31], [-13.29, -0.12, 45.72], [-11.43, -2.43, 43.9], [-0.25, 2.19, 43.93], [-13.29, -0.12, 42.31], [-1.18, 3.34, 41.47], [-14.22, -2.65, 41.47], [-0.25, 5.87, 40.62], [-13.29, -0.12, 38.99], [-13.29, 3.57, 38.99], [-11.42, -2.43, 37.3], [-14.2, -2.67, 36.57], [-1.17, 3.38, 36.54], [-13.18, -0.19, 35.76], [-11.19, -2.44, 33.78], [-0.09, 2.25, 34.2]], "relaxed_positions_A": [[-12.78, 2.46, 6.72], [-10.64, 1.23, 8.42], [-12.78, 0.0, 10.43], [-12.78, 2.46, 12.09], [-10.65, 1.23, 13.78], [-10.65, 3.69, 15.79], [-12.78, 2.46, 17.49], [-10.65, 1.23, 20.44], [-12.78, 0.0, 22.14], [-12.78, 2.46, 24.15], [-10.65, 1.23, 25.84], [-10.62, 3.74, 27.58], [-12.84, 2.45, 29.5], [-10.76, 1.19, 31.54], [-8.52, 2.46, 6.72], [-6.38, 1.23, 8.42], [-8.52, 0.0, 10.43], [-8.52, 2.46, 12.09], [-6.39, 1.23, 13.78], [-6.39, 3.69, 15.79], [-8.52, 2.46, 17.49], [-6.39, 1.23, 20.44], [-8.52, 0.0, 22.14], [-8.52, 2.46, 24.15], [-6.39, 1.23, 25.84], [-6.5, 3.77, 27.55], [-8.46, 2.48, 29.53], [-6.16, 1.37, 31.18], [-10.65, -1.23, 6.72], [-8.51, 4.92, 8.42], [-10.65, 3.69, 10.43], [-10.65, -1.23, 12.09], [-8.52, 4.92, 13.78], [-8.52, 0.0, 15.79], [-10.65, -1.23, 17.49], [-8.52, 4.92, 20.44], [-10.65, 3.69, 22.14], [-10.65, -1.23, 24.15], [-8.52, 4.92, 25.84], [-8.51, 0.08, 27.63], [-10.83, -1.26, 29.57], [-8.43, 4.89, 31.57], [-4.26, 2.46, 6.72], [-2.12, 1.23, 8.42], [-4.26, 0.0, 10.43], [-4.26, 2.46, 12.09], [-2.13, 1.23, 13.78], [-2.13, 3.69, 15.79], [-4.26, 2.46, 17.49], [-2.13, 1.23, 20.44], [-4.26, 0.0, 22.14], [-4.26, 2.46, 24.15], [-2.13, 1.23, 25.84], [-2.15, 3.67, 27.35], [-4.01, 2.59, 29.39], [-2.04, 0.97, 32.83], [-6.39, -1.23, 6.72], [-4.25, 4.92, 8.42], [-6.39, 3.69, 10.43], [-6.39, -1.23, 12.09], [-4.26, 4.92, 13.78], [-4.26, 0.0, 15.79], [-6.39, -1.23, 17.49], [-4.26, 4.92, 20.44], [-6.39, 3.69, 22.14], [-6.39, -1.23, 24.15], [-4.26, 4.92, 25.84], [-4.34, 0.03, 27.53], [-6.33, -1.17, 29.5], [-4.09, 5.16, 31.25], [-14.91, -1.23, 6.72], [-12.77, -2.46, 8.42], [-14.91, -3.69, 10.43], [-14.91, -1.23, 12.09], [-12.78, -2.46, 13.78], [-12.78, 0.0, 15.79], [-14.91, -1.23, 17.49], [-12.78, -2.46, 20.44], [-14.91, -3.69, 22.14], [-14.91, -1.23, 24.15], [-12.78, -2.46, 25.84], [-12.7, -0.03, 27.52], [-1.42, 1.61, 30.16], [-13.05, -2.44, 31.03], [-2.13, 6.15, 6.72], [-14.9, 1.23, 8.42], [-2.13, 3.69, 10.43], [-2.13, 6.15, 12.09], [0.0, 4.92, 13.78], [0.0, 7.38, 15.79], [-2.13, 6.15, 17.49], [0.0, 4.92, 20.44], [-2.13, 3.69, 22.14], [-2.13, 6.15, 24.15], [0.0, 4.92, 25.84], [-14.83, 3.62, 27.44], [-2.02, 6.25, 29.4], [-0.05, 4.74, 30.87], [-0.25, 5.86, 47.07], [-3.01, 5.6, 46.34], [-4.96, 0.6, 46.34], [-2.12, 0.79, 45.75], [-0.25, 5.86, 43.93], [-3.98, -0.59, 43.96], [-2.12, 0.79, 42.34], [-4.91, 0.57, 41.49], [-3.05, 5.64, 41.49], [-3.98, 3.1, 40.65], [-2.11, 0.8, 39.02], [-2.12, 4.49, 39.02], [-0.28, 5.91, 37.39], [-3.05, 5.58, 36.48], [-4.94, 0.6, 36.49], [-2.15, 0.82, 35.87], [-14.92, 2.19, 34.03], [-4.07, -0.65, 34.09], [-3.98, 3.1, 47.07], [-6.73, 2.83, 46.34], [-8.68, 5.21, 46.34], [-5.84, 5.4, 45.75], [-3.98, 3.1, 43.93], [-7.71, 4.02, 43.96], [-5.84, 5.4, 42.34], [-8.64, 5.18, 41.49], [-6.77, 2.87, 41.49], [-7.71, 0.33, 40.65], [-5.84, 5.41, 39.02], [-5.85, 1.72, 39.02], [-3.95, 3.06, 37.33], [-6.76, 2.87, 36.52], [-8.65, 5.19, 36.57], [-5.93, 5.49, 35.73], [-4.37, 3.1, 33.93], [-7.76, 4.02, 34.17], [-7.71, 0.33, 47.07], [-10.46, 0.07, 46.34], [-12.41, 2.44, 46.34], [-9.57, 2.64, 45.75], [-7.71, 0.33, 43.93], [-11.44, 1.25, 43.96], [-9.57, 2.64, 42.34], [-12.37, 2.41, 41.49], [-10.5, 0.11, 41.49], [-11.43, -2.44, 40.65], [-9.57, 2.64, 39.02], [-9.57, -1.05, 39.02], [-7.69, 0.34, 37.32], [-10.44, 0.08, 36.57], [-12.38, 2.43, 36.55], [-9.56, 2.64, 35.79], [-7.92, 0.27, 33.81], [-11.41, 1.27, 34.21], [-11.44, -2.44, 47.07], [-14.19, -2.7, 46.34], [-1.23, 3.36, 46.34], [-13.3, -0.13, 45.75], [-11.43, -2.44, 43.93], [-0.25, 2.18, 43.96], [-13.3, -0.13, 42.34], [-1.19, 3.33, 41.49], [-14.23, -2.66, 41.49], [-0.25, 5.86, 40.65], [-13.29, -0.13, 39.02], [-13.3, 3.56, 39.02], [-11.41, -2.44, 37.33], [-14.19, -2.68, 36.6], [-1.16, 3.39, 36.58], [-13.16, -0.2, 35.77], [-11.24, -2.43, 33.83], [-0.09, 2.23, 34.26]], "largest_force_eV_per_A": 0.024}, "notes_on_the_results": {"warnings": ["Spin–orbit coupling may close or invert GeSb₂Te₄'s gap, so its edges may be out by a few tenths of an eV.", "The joined cell has rearranged, moving an atom of Sb in GeSb₂Te₄ by 1.8 Å, and another search could end elsewhere.", "The crystals have begun to react or mix, and the values include that. These atoms have lost at least half of their shortest bonds to their own crystal, and are bonded to the other: 1 Te of GeSb₂Te₄ (from Sb to Ag).", "The comparison with measurements had no search of the whole zone, and took every spin–orbit shift from r²SCAN, so it doesn't test how the edges of GeSb₂Te₄ are found here."], "why_null": "Values of electron_barrier_eV, hole_barrier_eV, interface_dipole_eV and other_endings that aren't known to be sound are left out."}, "run_times": ["structure search with the learned potential PET-MAD and D3 (170 atoms): 198 s on 16 vCPUs (AMD EPYC).", "r²SCAN+rVV10 potentials and edges of a bulk crystal in our DFT code (7 atoms): 18 s on 16 vCPUs (Intel Xeon).", "HSE06 band edges of a bulk crystal in our DFT code (7 atoms): 31 s on 16 vCPUs (AMD EPYC).", "r²SCAN+rVV10 relaxation of a slab in our DFT code, 5 runs (72 to 170 atoms): 36 to 1,253 s each on 16 vCPUs (AMD EPYC, Intel Xeon).", "r²SCAN+rVV10 single point of a slab in our DFT code, 2 runs (170 atoms): 466 to 525 s each on 60 vCPUs (Intel Xeon).", "r²SCAN+rVV10 single point of a slab in our DFT code, 3 runs (72 to 98 atoms): 90 to 179 s each on 16 vCPUs (AMD EPYC, Intel Xeon).", "HSE06 band edges of GeSb₂Te₄, at listed points and over the zone, in our DFT code (7 atoms): 35 s on 16 vCPUs (Intel Xeon).", "HSE06 band edges of GeSb₂Te₄ over the zone, without and with spin–orbit coupling, each started from r²SCAN, in our DFT code (7 atoms): 131 s on 16 vCPUs (Intel Xeon)."]}